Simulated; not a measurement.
{"formula": "Mg2ZrRh3", "space_group": "P-3m1", "property": "Bader charges", "method": {"name": "r²SCAN, with Bader's analysis of the density", "program": "our DFT code", "known_error": "In our tests on over 100 crystals, our DFT code's and VASP's mean charges of an element differed by 0.01 e in the median, and by about 0.3 e at most, in perchlorates, where our DFT code's match a calculation with all the electrons."}, "notes": ["Sites are numbered by element in the order of the structure's list, and are given only where an element's atoms differ by 0.05 e or more.", "A Bader charge is not an oxidation state: in a salt it's usually smaller, and in an alloy it also counts how the atoms share the space.", "Our own script averages the atoms' charges, and gives any maximum of the density on a bond between two like atoms of a non-metal or metalloid to those atoms.", "Electrons between the atoms, as in an electride, count as an atom's unless the density has a maximum there."], "values": {"mean_charges_e": {"Mg": 1.58, "Zr": 1.65, "Rh": -1.6}, "charges_of_unlike_sites_e": {"Rh1": -1.68, "Rh2": -1.57}, "mean_basin_volumes_Å3": {"Mg": 5.2, "Zr": 12.8, "Rh": 23.6}}, "structure": {"cell": {"a": 4.47, "c": 5.429}, "sites": [["Mg", "2d", "1/3", "2/3", 0.3436], ["Zr", "1a", 0, 0, 0], ["Rh", "1b", 0, 0, 0.5], ["Rh", "2d", "1/3", "2/3", 0.8345]], "relaxed_in": "r²SCAN", "starting_structure": "a guess, made by putting other elements into another crystal's structure, and relaxing or resizing it with learned potentials"}, "ground_state": {"method": "r²SCAN", "program": "our DFT code", "energy_above_hull_meV_per_atom": 0, "magnetic_order": "none"}, "run_times": {"this_property": ["Our DFT code, r²SCAN single point with Bader charges (6 atoms, 972 k-points): 17 s on 4 vCPUs (AMD EPYC)."]}}